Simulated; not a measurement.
{"formula": "CsAs2S4", "space_group": "P-1", "property": "effective masses", "method": {"name": "r²SCAN+rVV10 without spin–orbit coupling or phonons, as the bare bands' conductivity masses, averaged over each edge's carriers at 300 K", "program": "The DFT code and BoltzTraP2 26.3.1", "known_error": "In our tests against HSE06 with spin–orbit coupling, r²SCAN's mean masses were 8% off for the electrons of 12 semiconductors and 13% off for the holes of nine, which were mostly too light."}, "notes": ["A carrier's mass is the harmonic mean over directions.", "The distance to the next band is the least at one k-point, among the states within 0.1 eV of the edge.", "Coordinates of k are in the reciprocal axes of the conventional cell.", "The remaining notes are on the crystal's structure and ground state.", "The gap in r²SCAN+rVV10 is typically 20 to 30% too narrow, by our tests."], "caution": "Some of these results are doubtful; see the notes after them.", "values": {"electron_mass_mₑ": 0.9, "electron_masses_by_direction_mₑ": {"at 7° from b": 0.42, "at 10° from c": 1.9, "at 5° from the normal to the bc plane": 2.4}, "electron_density_of_states_mass_mₑ": 1.4, "effective_density_of_conduction_states_at_300_K_per_cm3": 4.3e+19, "conduction_bottom_at": "zone-boundary point k = (0.5, −0.5, 0)", "distance_to_the_next_conduction_band_eV": 0.12, "hole_mass_mₑ": 1.9, "hole_masses_by_direction_mₑ": {"at 5° from [10−1]": 1.3, "at 10° from the normal to the ac plane": 1.6, "at 22° from [101]": 5.0}, "hole_density_of_states_mass_mₑ": 3.5, "effective_density_of_valence_states_at_300_K_per_cm3": 1.7e+20, "valence_top_at": "zone-boundary point k = (0, 0, 0.5)", "distance_to_the_next_valence_band_eV": 0.14}, "structure": {"cell": {"a": 6.285, "b": 6.499, "c": 9.458, "alpha": 91.14, "beta": 98.82, "gamma": 103.82}, "sites": [["Cs", "2i", 0.1533, 0.3156, 0.4219], ["As", "2i", 0.1737, 0.355, 0.9419], ["As", "2i", 0.4141, 0.8823, 0.1883], ["S", "2i", 0.0762, 0.8024, 0.2614], ["S", "2i", 0.1634, 0.6926, 0.9162], ["S", "2i", 0.4239, 0.9248, 0.5828], ["S", "2i", 0.4687, 0.415, 0.7773]], "relaxed_in": "r²SCAN+rVV10", "starting_structure": "a guess, made by putting other elements into another crystal's structure, and relaxing or resizing it with learned potentials"}, "ground_state": {"method": "r²SCAN+rVV10", "program": "dft", "energy_above_hull_meV_per_atom": 22, "magnetic_order": "none"}, "notes_on_the_results": {"notes": ["HSE06 puts the valence top at zone-boundary point k = (0, 0.5, −0.5), so the holes' masses may differ from these."]}, "run_times": {"this_property": ["r²SCAN+rVV10 single point with band energies, 5 runs (14 atoms, 24 k-points): from 12 s (bands at 85 k-points) to 33 s (bands at 320 k-points) on 16 vCPUs (Intel Xeon), summing to 2.0 min.", "r²SCAN+rVV10 single point with band energies (14 atoms, 24 k-points, bands at 1 k-point): 10 s on 4 vCPUs (Intel Xeon).", "BoltzTraP2, band interpolation and Boltzmann transport (14 atoms, 6 bands, 615 irreducible k-points): 5 s on 4 vCPUs (AMD EPYC).", "Together these used 33 vCPU-minutes."]}}